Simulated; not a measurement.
{"title": "Ordered monolayers of R–SiMe₂(NMe₂) (R = 11-hydroxyundecyl) on α-cristobalite SiO₂(101) with 4.9 single silanols per nm²", "method": "Plane-wave PAW DFT in VASP 6.6.1, at 0 K with no vibrations. rev-vdW-DF2 relaxed the structures, and r²SCAN+rVV10, optB88-vdW and BEEF-vdW are single points on those. The three vdW-DFs use VASP's recommended PAW datasets at 500 eV, and r²SCAN+rVV10 harder ones at 600 eV. The single points have real-space projectors, a dipole correction and on a metal a finer mesh of k-points than the relaxations. Smearing is Gaussian, of 0.15 eV on a metal and otherwise 0.03, and energies are extrapolated to none. At each density, rigid molecules with extended chains were packed from random starts, the learned potential PET-MAD-S with D3 relaxed and varied the best of those, and DFT relaxed the lowest few. The free molecule is the lowest of up to four conformers, with its chain extended.", "known_errors": "This kind of calculation missed our marks against measured monolayers, each of which was compared at its measured density, or else at the one with the lowest energy per molecule. For 33 layers the change of work function was off by 0.5 to 0.6 eV (69 to 87%, by the functional), mostly too negative, which is about as poor as guessing one value. Only 8 of those were measured from a clean face, and there rev-vdW-DF2 was off by 0.4 eV (56%). The tilts of 22 were off by 23° (109%), mostly too large. The thicknesses of 13 were off by 18%, and the densities of 18 by 19%, both mostly too small. The energies are unchecked. A second, harder search of 55 random layers found a packing over 0.1 eV lower for 3 of them, by up to 0.3 eV (16%). It moved their changes of work function, which depend strongly on the packing, by about 0.14 eV (12%) on average, and by up to 1.6 eV. Finer k-points moved 16 layers' energies by at most 0.02 eV (0.3% on average). The layer is a perfect crystal with at most three molecules in its cell, on a flat face. So small a cell can space the heads unevenly, which overstates a layer's crowding. A real layer has disordered chains, domains and pinholes, and may rebuild the face, as thiolates do on Cu, Ag and Au by binding adatoms. The search started from the stated form of the head, with acidic protons free to move, so another form may be lower. No barrier to forming the layer, or to its falling apart, was calculated. The energies leave out the entropy that a gas loses on binding, and any solvent, so they don't by themselves say which density forms. ", "face": {"name": "α-cristobalite SiO₂(101) with 4.9 single silanols per nm²", "made": "The slab was cut from the bulk crystal, with two sheets of tetrahedra. Its lowest layers are held at the bulk's places, and their cut bonds are capped with H. Its top was annealed with the learned potential PET-MAD-S 1.6, and r²SCAN+rVV10 then chose among several forms. It keeps the lattice constants of r²SCAN+rVV10, and was relaxed again in each layer's own cell."}, "molecule": {"formula": "C₁₅H₃₅NOSi", "smiles": "CN(C)[Si](C)(C)CCCCCCCCCCCO", "R": "11-hydroxyundecyl"}, "equation": "O–H* + R–SiMe₂(NMe₂) → O–SiMe₂R* + HNMe₂", "notation": "* marks what is on the face, and a negative energy is downhill from the clean face and the gas. A tilt is from the face's normal, and the thickness runs from the clean face's highest atom to each molecule's highest, both other than H, and is averaged over the cell's molecules. The change of work function is that of the vacuum level over the face, against that under the slab. It leaves out band bending.", "layers": [{"molecules_per_nm²": 2.45, "area_per_molecule_Å²": 40.8, "molecules_in_the_cell": 2, "k_points": "2×2", "energy_of_the_equation_per_molecule_eV": {"rev-vdW-DF2": -1.52, "r²SCAN+rVV10": -1.59, "optB88-vdW": -2.03, "BEEF-vdW": -1.46}, "energy_per_area_in_rev-vdW-DF2_eV_per_nm²": -3.7, "change_of_work_function_eV": {"rev-vdW-DF2": -0.53, "r²SCAN+rVV10": -0.52, "optB88-vdW": -0.53, "BEEF-vdW": -0.51}, "tilt_of_each_tail_degrees": [60, 64], "thickness_Å": 8.9, "gauche_bonds_within_the_cell's_tails": 0, "each_molecule's_bonds_to_the_face_Å": ["Si–O 1.67", "Si–O 1.69"], "packings_relaxed_with_the_potential": 80, "DFT's_other_packings_above_it_eV_per_molecule": [0.0, 0.01]}], "structure_of_one_layer": {"molecules_per_nm²": 2.45, "cell_Å": [[7.455, -6.346, 0.0], [5.402, 6.346, 0.0], [0.0, 0.0, 48.0]], "atoms_Å": ["O 9.59 -2.07 2.33 held", "Si 10.32 -0.63 2.35 held", "H 10.81 -0.36 1.00 held", "O 9.27 0.52 2.77 held", "Si 5.98 -2.88 2.84 held", "H 5.46 -2.99 1.47 held", "O 7.45 -3.53 2.90 held", "O 6.11 -1.33 3.29 held", "Si 8.96 -3.16 3.35 held", "O 11.53 -0.60 3.41 held", "Si 9.10 1.72 3.87", "O 5.02 -3.67 3.90", "O 8.95 -2.53 4.87", "O 8.89 1.12 5.36", "O 7.75 -4.36 6.31", "Si 8.43 -2.89 6.38", "O 7.34 -1.81 6.95", "Si 9.52 1.21 6.86", "O 11.00 0.55 6.91", "O 4.23 -3.59 7.39", "Si 7.11 -5.40 7.39", "O 9.67 -2.85 7.46", "Si 7.20 -0.52 7.93", "O 8.56 0.37 7.86", "O 7.15 -4.73 8.86", "O 6.93 -0.86 9.51", "O 5.86 1.10 2.33 held", "Si 6.59 2.54 2.35 held", "H 7.08 2.81 1.00 held", "O 5.54 3.69 2.77 held", "Si 2.25 0.29 2.84 held", "H 1.73 0.18 1.47 held", "O 3.73 -0.36 2.90 held", "O 2.38 1.84 3.29 held", "Si 5.23 0.02 3.35 held", "O 7.81 2.58 3.41 held", "Si 5.38 4.89 3.87", "O 1.29 -0.50 3.90", "O 5.31 0.64 4.84", "O 5.15 4.28 5.36", "O 4.01 -1.17 6.28", "Si 4.73 0.30 6.30", "O 3.63 1.44 6.66", "Si 5.77 4.38 6.87", "O 7.26 3.72 6.90", "O 0.53 -0.43 7.37", "Si 3.37 -2.21 7.35", "O 5.93 0.36 7.39", "Si 3.50 2.57 7.83", "O 4.81 3.55 7.88", "O 3.41 -1.43 8.80", "H 3.35 -1.99 9.60", "O 3.39 1.82 9.27", "H 3.25 0.85 9.22", "Si 7.00 -4.79 10.52", "C 7.00 -6.59 11.05", "C 8.41 -3.83 11.25", "C 5.38 -3.93 10.93", "C 5.10 -3.63 12.41", "C 3.72 -2.99 12.60", "C 3.39 -2.48 14.00", "C 2.05 -1.75 14.02", "C 1.65 -1.13 15.36", "C 0.40 -0.25 15.23", "C -0.06 0.39 16.54", "C -1.23 1.35 16.34", "C -1.71 2.02 17.63", "C -2.83 3.01 17.36", "O -3.20 3.64 18.60", "H 6.20 -7.16 10.54", "H 7.96 -7.08 10.80", "H 6.85 -6.69 12.14", "H 8.50 -2.86 10.72", "H 9.38 -4.34 11.15", "H 8.23 -3.62 12.32", "H 5.40 -2.98 10.35", "H 4.56 -4.53 10.50", "H 5.88 -2.95 12.81", "H 5.16 -4.55 13.01", "H 3.63 -2.14 11.89", "H 2.95 -3.71 12.30", "H 4.19 -1.80 14.36", "H 3.37 -3.33 14.71", "H 1.25 -2.44 13.69", "H 2.08 -0.94 13.26", "H 2.49 -0.51 15.74", "H 1.48 -1.92 16.11", "H -0.42 -0.86 14.82", "H 0.60 0.54 14.49", "H 0.78 0.93 17.01", "H -0.36 -0.41 17.25", "H -2.07 0.81 15.86", "H -0.92 2.13 15.61", "H -2.07 1.26 18.34", "H -0.87 2.55 18.12", "H -2.48 3.77 16.63", "H -3.70 2.49 16.91", "H -3.90 4.29 18.41", "Si 6.89 0.24 10.79", "C 7.04 1.97 10.07", "C 8.29 -0.21 11.95", "C 5.28 0.15 11.77", "C 5.08 1.45 12.58", "C 3.87 1.47 13.51", "C 3.62 2.86 14.10", "C 2.31 3.02 14.87", "C 2.06 4.46 15.30", "C 0.64 4.70 15.81", "C 0.37 6.16 16.21", "C -1.06 6.41 16.67", "C -1.33 7.88 16.99", "C -2.75 8.11 17.50", "O -3.08 9.50 17.68", "H 6.29 2.13 9.28", "H 6.87 2.75 10.84", "H 8.04 2.13 9.63", "H 8.12 -1.22 12.37", "H 8.34 0.49 12.80", "H 9.27 -0.22 11.46", "H 4.42 -0.00 11.10", "H 5.32 -0.71 12.46", "H 4.96 2.29 11.87", "H 5.99 1.67 13.18", "H 2.97 1.15 12.95", "H 4.00 0.72 14.32", "H 3.62 3.59 13.26", "H 4.47 3.15 14.75", "H 2.30 2.36 15.75", "H 1.48 2.68 14.23", "H 2.25 5.14 14.45", "H 2.79 4.73 16.09", "H 0.43 4.04 16.67", "H -0.08 4.41 15.02", "H 0.60 6.82 15.34", "H 1.08 6.45 17.01", "H -1.27 5.79 17.56", "H -1.76 6.07 15.88", "H -0.61 8.24 17.74", "H -1.18 8.49 16.08", "H -3.48 7.73 16.76", "H -2.91 7.55 18.44", "H -2.52 9.86 18.39"]}, "run_times": ["rev-vdW-DF2 relaxation of a molecule in VASP, with the learned potential PET-MAD-S choosing the steps, 4 runs (53 atoms): 530 to 924 s each on 32 vCPUs (AMD EPYC, Intel Xeon).", "single points of a molecule in VASP, in rev-vdW-DF2, optB88-vdW, BEEF-vdW (53 atoms): 511 s on 32 vCPUs (Intel Xeon).", "single points of a molecule in VASP, in r²SCAN+rVV10 (53 atoms): 487 s on 32 vCPUs (Intel Xeon).", "rev-vdW-DF2 relaxation of a molecule in VASP, with the learned potential PET-MAD-S choosing the steps (10 atoms): 458 s on 8 vCPUs (AMD EPYC).", "single points of a molecule in VASP, in rev-vdW-DF2, optB88-vdW, BEEF-vdW (10 atoms): 708 s on 8 vCPUs (AMD EPYC).", "single points of a molecule in VASP, in r²SCAN+rVV10 (10 atoms): 599 s on 8 vCPUs (AMD EPYC).", "search over packings with the learned potential PET-MAD-S and D3 (142 atoms): 806 s on 32 vCPUs (Intel Xeon).", "rev-vdW-DF2 relaxation in VASP, with the learned potential PET-MAD-S choosing the steps, 6 runs (56 to 142 atoms): 853 to 1,847 s each on 32 vCPUs (AMD EPYC, Intel Xeon).", "single points in VASP, in rev-vdW-DF2, optB88-vdW, BEEF-vdW, 2 runs (56 to 142 atoms): 751 to 877 s each on 32 vCPUs (AMD EPYC).", "single points in VASP, in r²SCAN+rVV10, 2 runs (56 to 142 atoms): 702 to 1,050 s each on 32 vCPUs (AMD EPYC).", "single points in VASP, in rev-vdW-DF2, with spin (142 atoms): 588 s on 32 vCPUs (Intel Xeon)."]}